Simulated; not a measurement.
{"formula": "La4Zn3In5", "space_group": "Pm", "property": "plasma frequency and Fermi velocity", "method": {"name": "r²SCAN", "program": "The DFT code and BoltzTraP2 26.3.1", "known_error": "In our tests on 28 metals, its plasma frequencies missed the measured ones by 13% in the median and were mostly too high, most of all in the magnets Fe and FeSn, at 1.7 and 2.6 times the measured."}, "notes": ["BoltzTraP2 interpolated the bands from 189 irreducible k-points. The sums over the Fermi surface are at 300 K, without spin–orbit coupling. The plasma frequency is Drude's, unscreened. All electrons are taken to have one mean free path λ, which isn't calculated. Correlations that make electrons heavier are left out."], "caution": "The crystal's structure or ground state is in some doubt; see the notes after the results.", "values": {"plasma_frequency_eV": 2.0, "rms_fermi_velocity_1e5_m_per_s": 2.86, "resistivity_times_mean_free_path_1e-16_ohm_m2": 39.5, "lowest_plasma_frequency_eV": 1.47, "highest_plasma_frequency_eV": 2.31, "resistivity_times_mean_free_path_along_best_axis_1e-16_ohm_m2": 32.1, "resistivity_times_mean_free_path_along_worst_axis_1e-16_ohm_m2": 54.7}, "structure": {"cell": {"a": 7.822, "b": 4.839, "c": 8.388, "beta": 90}, "sites": [["La", "1a", 0, 0, 0], ["La", "1a", 0.4893, 0, -0.0047], ["La", "1b", 0.0075, 0.5, 0.5015], ["La", "1b", 0.496, 0.5, 0.5074], ["Zn", "1a", 0.2031, 0, 0.3345], ["Zn", "1a", 0.6944, 0, 0.6713], ["Zn", "1b", 0.2002, 0.5, 0.8343], ["In", "1a", 0.2708, 0, 0.6663], ["In", "1a", 0.782, 0, 0.3481], ["In", "1b", 0.2625, 0.5, 0.169], ["In", "1b", 0.777, 0.5, 0.8235], ["In", "1b", 0.7095, 0.5, 0.1663]], "relaxed_in": "r²SCAN", "starting_structure": "a guess, made by putting other elements into another crystal's structure, and relaxing or resizing it with learned potentials"}, "ground_state": {"method": "r²SCAN", "program": "dft", "energy_above_hull_meV_per_atom": 4, "magnetic_order": "none"}, "notes_on_the_results": {"notes": ["The plasma frequency is 2.31 eV along b, 2.12 at 3° from c and 1.47 at 3° from the normal to the bc plane, with a root mean square of 2.00. On their own k-mesh, these sums have 0.50 states per eV and atom at the Fermi level.", "The resistivity times λ is 32.1 × 10⁻¹⁶ Ω m² along b, 37.6 at 6° from c and 54.7 at 6° from the normal to the bc plane, with a harmonic mean of 39.5.", "The remaining notes are on the crystal's structure and ground state.", "The crystal's relaxation moved far from the starting structure."]}, "run_times": {"this_property": ["r²SCAN single point with band energies, 3 runs (12 atoms, 144 k-points): from 15 s (bands at 70 k-points) to 47 s (bands at 320 k-points) on 16 vCPUs (AMD EPYC), summing to 85 s.", "BoltzTraP2, band interpolation and Boltzmann transport, 2 runs (12 atoms): 2 s (7 bands, 70 irreducible k-points) and 2 s (6 bands, 189 irreducible k-points) on 4 vCPUs (AMD EPYC).", "Together these used 23 vCPU-minutes."]}}